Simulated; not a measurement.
{"material": "amorphous Ge₃₁As₁₂Se₅₇", "family": "chalcogenide glasses", "design": {"Ge": 31, "As": 12, "Sb": 0, "Si": 0, "Ga": 0, "chalcogens": {"Se": 100}}, "nominal_atomic_percent": {"Ge": 31, "As": 12, "Se": 57.0}, "method": "One small cell of this glass, which a learned potential quenched from the melt. r²SCAN-D3 in the DFT code relaxed the atoms without spin, in a cell whose volume the potential had set, and HSE06 was run on the result. A gap lies between a cell's highest filled and lowest empty levels at Γ. The gap without tail states leaves about four orbitals per hundred atoms out of each band. The formation energy is from the elements' crystals, with no correction. The quench is many orders of magnitude faster than any real melt's, and the glass has no hydrogen or pores, so a deposited film may be denser or lighter. This composition may crystallise or unmix when it is really melted. In tests r²SCAN-D3 lowered the potential's resting cells by 20 to 75 meV/atom, so the potential's structures are approximate.", "check_against_measurements": "None of these values has been checked against measurements.", "atoms_in_the_cell": {"As": 10, "Ge": 25, "Se": 46}, "shows_crystalline_order": false, "formation_energy_ev_per_atom": -0.133, "r2scan_gap_ev": 0.787, "r2scan_gap_without_tail_states_ev": 1.478, "hse06_gap_ev": 1.144, "hse06_gap_without_tail_states_ev": 1.951, "relaxation": {"converged": true, "steps": 14, "energy_change_ev": -1.431, "largest_force_left_ev_per_angstrom": 0.031}, "structure_from_the_learned_potential": {"cubic_cell_side_angstrom": 13.417, "positions_angstrom": {"As": [[12.219, 4.053, 6.687], [7.415, 5.91, 2.088], [0.586, 2.678, 5.549], [1.702, 12.956, 12.65], [5.062, 1.868, 12.416], [3.175, 8.463, 5.362], [1.942, 8.926, 11.309], [5.942, 6.934, 3.76], [4.985, 2.748, 3.422], [11.479, 1.224, 9.168]], "Ge": [[13.301, 8.253, 3.673], [0.331, 7.117, 0.182], [7.474, 7.869, 0.492], [5.818, 4.715, 0.721], [7.944, 11.521, 5.453], [7.267, 6.349, 9.17], [4.458, 13.33, 9.689], [3.442, 2.796, 7.671], [10.531, 9.516, 10.717], [10.221, 0.796, 5.332], [12.136, 1.963, 2.705], [2.551, 10.626, 4.113], [2.369, 10.942, 7.827], [13.196, 4.661, 0.369], [4.828, 0.118, 0.91], [11.332, 5.217, 4.614], [9.526, 9.02, 6.755], [11.527, 2.395, 12.651], [5.682, 5.41, 5.735], [0.639, 11.07, 11.346], [7.868, 7.794, 11.356], [6.932, 10.64, 1.946], [11.927, 11.509, 7.316], [9.057, 5.692, 5.668], [5.17, 3.955, 10.772]], "Se": [[6.09, 10.702, 4.161], [1.985, 7.111, 3.735], [7.232, 3.978, 9.631], [4.245, 10.979, 9.313], [7.661, 10.403, 7.521], [12.031, 7.929, 1.656], [8.237, 10.153, 10.833], [7.122, 12.901, 1.253], [5.092, 5.89, 12.204], [12.072, 7.417, 5.527], [9.979, 1.86, 10.946], [10.222, 7.289, 11.498], [5.478, 6.882, 7.609], [7.753, 0.431, 5.603], [3.855, 4.254, 1.96], [10.804, 4.381, 0.315], [10.138, 10.774, 4.906], [2.575, 0.921, 10.808], [9.415, 6.412, 7.968], [11.799, 0.598, 0.784], [1.291, 1.741, 7.639], [5.109, 1.126, 7.73], [2.202, 8.615, 0.263], [0.028, 7.464, 11.232], [8.958, 9.484, 1.484], [0.079, 10.58, 4.026], [8.09, 7.684, 4.688], [7.49, 3.9, 5.753], [2.783, 12.257, 5.924], [3.253, 4.364, 9.437], [11.824, 10.913, 12.177], [5.486, 9.187, 0.724], [11.541, 9.268, 8.506], [10.239, 12.674, 8.692], [3.595, 11.704, 13.408], [3.719, 0.76, 2.948], [10.0, 2.54, 3.545], [13.159, 0.657, 4.458], [10.401, 2.572, 7.314], [3.732, 3.92, 5.455], [0.278, 3.12, 11.996], [0.364, 3.706, 2.494], [7.0, 2.749, 0.156], [0.55, 11.987, 9.07], [6.32, 0.275, 11.111], [1.71, 8.706, 7.257]]}}, "structure_relaxed_by_dft": {"cubic_cell_side_angstrom": 13.417, "positions_angstrom": {"As": [[12.216, 4.092, 6.607], [7.464, 5.91, 1.918], [0.635, 2.891, 5.481], [1.605, 13.032, 12.643], [4.997, 1.851, 12.562], [3.122, 8.344, 5.312], [2.058, 8.694, 11.449], [5.985, 6.979, 3.61], [5.01, 2.84, 3.458], [11.491, 1.243, 9.202]], "Ge": [[13.211, 8.281, 3.69], [0.1, 7.082, 0.14], [7.388, 7.968, 0.467], [5.824, 4.768, 0.546], [7.844, 11.424, 5.517], [7.281, 6.576, 9.055], [4.373, 13.294, 9.828], [3.498, 2.741, 7.642], [10.628, 9.542, 10.799], [10.247, 0.577, 5.265], [12.171, 1.949, 2.68], [2.695, 10.513, 4.026], [2.452, 10.801, 7.828], [13.041, 4.66, 0.316], [4.667, 0.254, 1.161], [11.36, 5.234, 4.465], [9.421, 9.246, 7.209], [11.398, 2.421, 12.631], [5.781, 5.52, 5.672], [0.839, 10.947, 11.377], [7.954, 7.874, 11.337], [6.819, 10.686, 1.937], [12.07, 11.607, 7.319], [9.126, 5.751, 5.442], [5.382, 3.799, 10.569]], "Se": [[6.076, 10.484, 4.203], [1.813, 6.984, 3.848], [7.583, 4.344, 9.574], [4.197, 10.952, 9.496], [7.483, 10.496, 7.715], [11.878, 7.758, 1.715], [8.366, 10.222, 10.93], [6.963, 12.943, 1.397], [4.896, 5.763, 12.026], [11.971, 7.484, 5.52], [9.899, 1.726, 10.954], [10.299, 7.277, 11.41], [5.521, 7.094, 7.461], [7.771, 0.319, 5.328], [3.87, 4.163, 1.794], [10.665, 4.379, 0.366], [10.063, 10.403, 5.217], [2.494, 0.952, 10.801], [9.396, 6.853, 7.757], [11.754, 0.603, 0.752], [1.353, 1.745, 7.45], [5.193, 1.128, 7.926], [2.144, 8.223, 0.438], [0.046, 7.412, 11.173], [8.87, 9.614, 1.404], [0.191, 10.555, 3.949], [8.04, 7.725, 4.547], [7.56, 4.022, 5.852], [3.011, 12.025, 5.942], [3.405, 4.453, 9.201], [11.979, 10.932, 12.162], [5.379, 9.248, 0.693], [11.508, 9.398, 8.487], [10.286, 12.706, 8.657], [3.289, 11.826, 0.413], [3.731, 0.847, 3.342], [10.036, 2.426, 3.59], [13.372, 0.812, 4.409], [10.547, 2.465, 7.225], [3.832, 3.976, 5.425], [0.044, 3.276, 11.808], [0.409, 3.641, 2.309], [7.033, 2.77, 0.093], [0.632, 11.843, 9.095], [6.108, 0.045, 11.424], [1.905, 8.547, 7.456]]}}, "run_times": ["a learned potential's quench at 0.5 K/ps in LAMMPS, 4 melts to a run, 4 runs (400 atoms): 7,455 to 8,074 s each on 4 vCPUs (AMD EPYC).", "a learned potential's quench of 6 small cells in LAMMPS (81 atoms): 319 s on 4 vCPUs (AMD EPYC).", "r²SCAN-D3 relaxation, 6 runs (78 to 81 atoms): 129 to 376 s each on 16 vCPUs (AMD EPYC).", "r²SCAN-D3 single point, 6 runs (78 to 81 atoms): 9 to 25 s each on 16 vCPUs (AMD EPYC, Intel Xeon).", "HSE06 single point, 6 runs (78 to 81 atoms): 32 to 63 s each on 16 vCPUs (AMD EPYC, Intel Xeon)."]}